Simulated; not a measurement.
{"series": "Adsorption of fluorinating gases on Si(111), with one CH₃ on each top Si atom", "what_changes": "the gas", "about": "These values are gathered from the members' own records, and the series may have further members that aren't given here. A pair of members is compared in the methods that have both. The methods disagree on it if two put it in opposite orders, each by more than any stated margin, and it's otherwise too close to tell if one is within that margin. Signs are counted likewise. A percentage is null where the mean size is within the margin. Agreement between methods doesn't show that they're right.", "quantities": [{"quantity": "adsorption energy, in eV", "methods_and_checks": ["Plane-wave PAW DFT, with one adsorbate in a periodic slab's cell. A learned potential proposed the poses, r²SCAN+rVV10 relaxed the best, and the other functionals took its lowest structure, which they relaxed again on metals and left as it was elsewhere, so another form may be lower in them. Each value is for the lowest structure found in which the adsorbate stays whole, counted from the clean slab and the free adsorbate, and is negative for binding. A member that reacted in every start, or in effect in its lowest structure, is missing. Reactions weren't searched for and no barrier was calculated, so a member with no remark on a lower product may be only metastable too. Members can also differ in their cell, as each one's coverage shows, and unlike surfaces in their slab's thickness and in how fully they're ended."], "members": [{"member": "HF", "note": "0.9 per nm²; no bond to the surface; its class is unchecked against measurements", "r²SCAN+rVV10": -0.16, "rev-vdW-DF2": -0.12, "RPBE-D3": -0.13, "HSE06-D3": -0.13, "ωB97M-V": -0.12}, {"member": "NF3", "note": "0.9 per nm²; no bond to the surface; its class is unchecked against measurements", "r²SCAN+rVV10": -0.15, "rev-vdW-DF2": -0.11, "RPBE-D3": -0.08, "HSE06-D3": -0.08, "ωB97M-V": -0.14}, {"member": "SF6", "note": "0.9 per nm²; no bond to the surface; its class is unchecked against measurements", "r²SCAN+rVV10": -0.19, "rev-vdW-DF2": -0.15, "RPBE-D3": -0.15, "HSE06-D3": -0.16, "ωB97M-V": -0.19}, {"member": "XeF2", "note": "0.9 per nm²; no bond to the surface; the search also met a lower product of a reaction, at -4.73 eV in r²SCAN+rVV10; its class is unchecked against measurements; its own record has a doubt", "r²SCAN+rVV10": -0.23, "rev-vdW-DF2": -0.19, "RPBE-D3": -0.19, "HSE06-D3": -0.23}], "agreement": {"margin": 0.05, "all methods": {"on_each_member's_sign": {"agree": 4, "disagree": 0}, "on_each_pair's_order": {"agree": 2, "disagree": 0, "too_close_to_tell": 4}}, "rev-vdW-DF2 against r²SCAN+rVV10": {"on_each_member's_sign": {"agree": 4, "disagree": 0}, "on_each_pair's_order": {"agree": 2, "disagree": 0, "too_close_to_tell": 4}, "mean_difference": 0.04, "mean_absolute_difference_as_percent_of_the_mean_size": 21.9, "mean_absolute_difference_in_changes_between_members_as_percent_of_their_mean_size": null}, "RPBE-D3 against r²SCAN+rVV10": {"on_each_member's_sign": {"agree": 4, "disagree": 0}, "on_each_pair's_order": {"agree": 2, "disagree": 0, "too_close_to_tell": 4}, "mean_difference": 0.045, "mean_absolute_difference_as_percent_of_the_mean_size": 24.7, "mean_absolute_difference_in_changes_between_members_as_percent_of_their_mean_size": null}, "HSE06-D3 against r²SCAN+rVV10": {"on_each_member's_sign": {"agree": 4, "disagree": 0}, "on_each_pair's_order": {"agree": 2, "disagree": 0, "too_close_to_tell": 4}, "mean_difference": 0.0325, "mean_absolute_difference_as_percent_of_the_mean_size": 17.8, "mean_absolute_difference_in_changes_between_members_as_percent_of_their_mean_size": null}, "ωB97M-V against r²SCAN+rVV10": {"on_each_member's_sign": {"agree": 3, "disagree": 0}, "on_each_pair's_order": {"agree": 0, "disagree": 0, "too_close_to_tell": 3}, "mean_difference": 0.0167, "mean_absolute_difference_as_percent_of_the_mean_size": 10.0, "mean_absolute_difference_in_changes_between_members_as_percent_of_their_mean_size": null}}}]}